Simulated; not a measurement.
{"series": "Adsorption of SiH3(NMe2) on H-ended Si", "what_changes": "the face", "about": "These values are gathered from the members' own records, and the series may have further members that aren't given here. A pair of members is compared in the methods that have both. The methods disagree on it if two put it in opposite orders, each by more than any stated margin, and it's otherwise too close to tell if one is within that margin. Signs are counted likewise. A percentage is null where the mean size is within the margin. Agreement between methods doesn't show that they're right.", "quantities": [{"quantity": "adsorption energy, in eV", "methods_and_checks": ["Plane-wave PAW DFT, with one adsorbate in a periodic slab's cell. A learned potential proposed the poses, r²SCAN+rVV10 relaxed the best, and the other functionals took its lowest structure, which they relaxed again on metals and left as it was elsewhere, so another form may be lower in them. Each value is for the lowest structure found in which the adsorbate stays whole, counted from the clean slab and the free adsorbate, and is negative for binding. A member that reacted in every start, or in effect in its lowest structure, is missing. Reactions weren't searched for and no barrier was calculated, so a member with no remark on a lower product may be only metastable too. Members can also differ in their cell, as each one's coverage shows, and unlike surfaces in their slab's thickness and in how fully they're ended."], "members": [{"member": "Si(100)-(2×1), with one H on each dimer atom", "note": "0.8 per nm²; no bond to the surface; its class is unchecked against measurements", "r²SCAN+rVV10": -0.35, "rev-vdW-DF2": -0.36, "RPBE-D3": -0.33, "HSE06-D3": -0.49, "ωB97M-V": -0.46}, {"member": "Si(110), with one H on each top Si atom", "note": "0.8 per nm²; no bond to the surface; its class is unchecked against measurements", "r²SCAN+rVV10": -0.35, "rev-vdW-DF2": -0.36, "RPBE-D3": -0.35, "HSE06-D3": -0.43, "ωB97M-V": -0.44}, {"member": "Si(111), with one H on each top Si atom", "note": "0.9 per nm²; no bond to the surface; its class is unchecked against measurements", "r²SCAN+rVV10": -0.28, "rev-vdW-DF2": -0.32, "RPBE-D3": -0.31, "HSE06-D3": -0.41, "ωB97M-V": -0.37}], "agreement": {"margin": 0.05, "all methods": {"on_each_member's_sign": {"agree": 3, "disagree": 0}, "on_each_pair's_order": {"agree": 0, "disagree": 0, "too_close_to_tell": 3}}, "rev-vdW-DF2 against r²SCAN+rVV10": {"on_each_member's_sign": {"agree": 3, "disagree": 0}, "on_each_pair's_order": {"agree": 0, "disagree": 0, "too_close_to_tell": 3}, "mean_difference": -0.02, "mean_absolute_difference_as_percent_of_the_mean_size": 6.1, "mean_absolute_difference_in_changes_between_members_as_percent_of_their_mean_size": null}, "RPBE-D3 against r²SCAN+rVV10": {"on_each_member's_sign": {"agree": 3, "disagree": 0}, "on_each_pair's_order": {"agree": 0, "disagree": 0, "too_close_to_tell": 3}, "mean_difference": -0.00333, "mean_absolute_difference_as_percent_of_the_mean_size": 5.1, "mean_absolute_difference_in_changes_between_members_as_percent_of_their_mean_size": null}, "HSE06-D3 against r²SCAN+rVV10": {"on_each_member's_sign": {"agree": 3, "disagree": 0}, "on_each_pair's_order": {"agree": 1, "disagree": 0, "too_close_to_tell": 2}, "mean_difference": -0.117, "mean_absolute_difference_as_percent_of_the_mean_size": 35.7, "mean_absolute_difference_in_changes_between_members_as_percent_of_their_mean_size": null}, "ωB97M-V against r²SCAN+rVV10": {"on_each_member's_sign": {"agree": 3, "disagree": 0}, "on_each_pair's_order": {"agree": 2, "disagree": 0, "too_close_to_tell": 1}, "mean_difference": -0.0967, "mean_absolute_difference_as_percent_of_the_mean_size": 29.6, "mean_absolute_difference_in_changes_between_members_as_percent_of_their_mean_size": null}}}]}